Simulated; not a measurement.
{"property": "nucleation of a metal on a surface: a small cluster, flat against heaped", "metal": "Ni", "atoms": 4, "substrate": "bare Si(100), with buckled dimers (p(2×2))", "series": ["Ni clusters on bare Si(100), with buckled dimers (p(2×2)), by the number of atoms", "Clusters of 4 atoms on bare Si(100), with buckled dimers (p(2×2)), by the metal", "Clusters of 4 Ni atoms, by the substrate"], "slab": "The slab was cut from the bulk crystal, with 7 atomic layers and an H-capped back. The lowest 2 layers and their H are held. Its cell has 72 atoms. The p(2×2) buckling stands in for the real face's closely related c(4×2).", "method": "Plane-wave PAW DFT in our DFT code, with a dipole correction, a 2×2 k-mesh shifted off Γ and 0.03 eV of Gaussian smearing, from which the energies are extrapolated to none. r²SCAN+rVV10 (cutoff 510 eV) chose the structures. PBEsol (510 eV) and rev-vdW-DF2 (510 eV) relaxed those again wherever they give a value, with no wider search. All are on r²SCAN+rVV10's lattice. HSE06+D3(BJ) (510 eV) gives single points on r²SCAN+rVV10's structures. r²SCAN+rVV10 in VASP (600 eV) gives single points on r²SCAN+rVV10's structures, for which two starts of the spins were tried. In our DFT code each final energy had a search for lower electronic states with collinear spins, which doesn't try every magnetic order. There is no spin–orbit, zero-point or thermal term, and no vibrations were calculated. The free atom is in each method's lowest state, which needn't be the real atom's.", "search": "The learned potentials PET-MAD-S v1.6.0 and PET-OMat-S v1.0.0 (with D3) and a third one relaxed 562 random, grown and altered starts, some of them as deep as the lone adatom, and any that split or came within 4.3 Å of its periodic image was dropped. r²SCAN+rVV10 at 450 eV on a 1×1 k-mesh shifted off Γ began to relax 56 of their low structures, and went on with 22, of which 11 had the full settings. A potential also chose some of the relaxations' steps, but every structure here ends on DFT's own forces (at most 0.06 eV/Å, or 0.08 in the other relaxed methods). The lone adatom was relaxed from a structure that another search had found.", "definitions": "A cluster is heaped if an atom sits on top of others, or stands over 1.2 Å above one and clearly further from the slab, so an upright one counts. Any other is called flat, and can be tilted, puckered or even three-dimensional. Either may be a saddle. One under which a bond of the slab has parted counts apart, as reacted. Reactions, alloying and defects weren't searched for. But for their difference, the energies are of the lower of flat and heaped, and a positive binding is a gain.", "known_errors": "This method missed our own marks against measurements. In r²SCAN+rVV10, dimers' binding on metals had a median error of 47% (0.09 eV; always guessing the measured median gives 34%), too strong in 6 of 14, with the right sign in 10 of 11 changes over 0.1 eV. Lone atoms' binding, nearly all on metals, had a median error of 26% (0.53 eV; always guessing the measured median gives 15%), too strong in 21 of 26, with the right sign in 48 of 62 changes over 0.1 eV. Whether the flat cluster of six is the lower gave the observed wetting in 50 of 59 pairs, and wrongly said 'wets' in 9 and 'does not wet' in 0, while guessing that metals alone are wetted gets 50. No nitride, silica or passivated face was among these. A search of twice the effort from another seed, on 25 random pairs of this sort, ended over 0.1 eV lower for 8 of 129 structures and as much higher for 1 (by at most 1.2 eV, or 11% of that one's binding against free atoms). It found 6 forms that the first hadn't, and missed 3. With a denser mesh (and a metal one layer thicker) or a wider sheet, the binding per atom of 12 clusters of four against free atoms moved by at most 0.09 eV (2%). Heaped less flat moved by at most 0.11 eV (10% of its mean size), but for one case whose new search missed the lowest heap, by 2.0 eV.", "doubts": ["Some of these results are doubtful; see the notes after them."], "note": "Its flat form's atoms differ in height by 1.0 Å, so that form isn't a level layer.", "energies_eV": {"heaped less flat, for the whole cluster (positive if flat is lower)": {"r²SCAN+rVV10": 1.73, "PBEsol": 1.73, "rev-vdW-DF2": 1.47, "HSE06+D3(BJ)": 1.65, "r²SCAN+rVV10 in VASP": 1.73}, "binding per atom, against lone adatoms": {"r²SCAN+rVV10": -0.49, "PBEsol": -0.46, "rev-vdW-DF2": -0.45, "HSE06+D3(BJ)": -0.34}, "energy per atom over the bulk metal": {"r²SCAN+rVV10": -0.01, "PBEsol": -0.29, "rev-vdW-DF2": 0.01}, "binding per atom, against free atoms": {"r²SCAN+rVV10": 4.86, "PBEsol": 5.75, "rev-vdW-DF2": 4.87, "HSE06+D3(BJ)": 3.82, "r²SCAN+rVV10 in VASP": 4.89}}, "agreement_on_the_sign": {"heaped less flat, for the whole cluster (positive if flat is lower)": "all 4 methods agree", "binding per atom, against lone adatoms": "all 4 methods agree"}, "changes_of_form": ["Of the flat structures that r²SCAN+rVV10 followed, 4 became heaped, 7 reacted with the surface and 3 fell apart. So the one that is given may be barely stable, or a saddle."], "reacted_over_the_lowest_intact_in_r²SCAN+rVV10_eV": -0.42, "structures_in_r²SCAN+rVV10": {"surface_cell_ang": [[10.87, 0.0], [0.0, 10.87]], "flat": {"shape": "planar", "raised_atoms": 0, "distances_between_neighbours_ang": [2.48, 2.7, 2.71], "each_atom's_nearest_in_the_slab_ang": ["Si 2.31, Si 2.34, Si 2.40, Si 2.41, Si 2.47, Si 2.57", "Si 2.25, Si 2.27, Si 2.27, Si 2.40, Si 2.47", "Si 2.24, Si 2.29, Si 2.30, Si 2.31, Si 2.32, Si 2.36", "Si 2.29, Si 2.30, Si 2.30, Si 2.31, Si 2.31, Si 2.33"], "heights_over_the_clean_slab's_highest_atom_but_H_ang": [-2.92, -1.93, -2.12, -2.22], "largest_move_of_a_slab_atom_but_H_ang": 0.31, "bader_charge_e": -1.58, "atoms'_Hirshfeld_moments_muB": [0.0, 0.0, 0.0, 0.0], "moment_of_the_cell_muB": 0.0, "highest_filled_and_lowest_empty_level_on_the_mesh_from_the_vacuum_eV": [-5.05, -4.65], "binding_within_the_cluster_lifted_off_and_frozen_eV": 4.65, "binding_of_that_frozen_cluster_to_the_slab_eV": 14.77, "distance_to_its_periodic_image_ang": 7.7, "atoms_from_its_middle_ang": ["Ni 1.16 -0.56 -0.62", "Ni -0.98 0.77 0.37", "Ni 2.55 -2.73 0.17", "Ni -2.73 2.51 0.07"], "nearest_slab_atoms_ang": ["Si 3.48 -0.84 -0.59", "Si 0.88 1.82 -0.35", "Si -0.69 0.38 -1.85", "Si -2.05 -1.07 -0.42", "Si -1.98 4.56 -0.62", "Si 0.64 -3.67 -0.68", "Si -3.34 3.13 -2.05", "Si -4.78 1.79 -0.68", "Si 2.09 -2.34 -2.05", "Si -0.68 3.08 0.98", "Si 4.68 -2.38 0.99", "Si -3.96 3.77 1.57", "Si 2.22 0.55 1.11", "Si 1.34 -1.53 1.75", "Si -3.37 0.43 0.90", "Si 2.07 -4.93 0.90", "Si 2.95 -3.27 2.46", "Si -2.40 2.09 2.44", "Si 0.71 -0.92 -3.25", "Si -0.66 -2.44 0.89"]}, "heaped": {"shape": "three-dimensional", "raised_atoms": 1, "distances_between_neighbours_ang": [2.43, 2.55, 2.59, 2.62], "each_atom's_nearest_in_the_slab_ang": ["Si 2.25, Si 2.32, Si 2.32, Si 2.33, Si 2.39, Si 2.39", "Si 2.28, Si 2.30, Si 2.30, Si 2.34, Si 2.36, Si 2.37", "Si 2.14, Si 2.24, Si 2.35", "Si 2.17, Si 2.25, Si 2.42"], "heights_over_the_clean_slab's_highest_atom_but_H_ang": [-1.9, -2.14, -0.24, -0.88], "largest_move_of_a_slab_atom_but_H_ang": 1.04, "atoms'_Hirshfeld_moments_muB": [-0.1, -0.1, -0.2, 0.0], "moment_of_the_cell_muB": 0.0, "highest_filled_and_lowest_empty_level_on_the_mesh_from_the_vacuum_eV": [-4.84, -4.73], "binding_within_the_cluster_lifted_off_and_frozen_eV": 5.53, "binding_of_that_frozen_cluster_to_the_slab_eV": 12.17, "distance_to_its_periodic_image_ang": 7.3, "atoms_from_its_middle_ang": ["Ni -1.86 -1.45 -0.61", "Ni 0.55 1.46 -0.85", "Ni -0.58 0.12 1.05", "Ni 1.88 -0.13 0.41"], "nearest_slab_atoms_ang": ["Si -1.72 0.86 -0.60", "Si 3.48 -1.54 0.83", "Si -0.41 2.35 1.12", "Si 0.14 -0.72 -1.34", "Si 1.31 -2.28 0.05", "Si 1.32 0.74 -2.89", "Si 1.28 3.54 -0.15", "Si -1.44 -2.00 -2.83", "Si -2.73 -3.48 -1.36", "Si 2.76 2.04 -1.38", "Si -2.89 -0.29 1.20", "Si -4.15 -1.94 -0.14", "Si 4.15 0.56 -0.11"]}, "reacted": {"shape": "planar", "distances_between_neighbours_ang": [2.4, 2.54, 2.56, 3.0], "each_atom's_nearest_in_the_slab_ang": ["Si 2.27, Si 2.28, Si 2.30, Si 2.34, Si 2.47, Si 2.48", "Si 2.33, Si 2.35, Si 2.35, Si 2.43, Si 2.43, Si 2.51", "Si 2.21, Si 2.26, Si 2.28, Si 2.47", "Si 2.25, Si 2.32, Si 2.33, Si 2.33, Si 2.37, Si 2.41"], "heights_over_the_clean_slab's_highest_atom_but_H_ang": [-2.06, -3.52, -2.75, -2.19], "slab_bonds_parted": {"Si–Si": 2}, "largest_move_of_a_slab_atom_but_H_ang": 0.84, "atoms'_Hirshfeld_moments_muB": [0.0, 0.0, 0.0, 0.0], "moment_of_the_cell_muB": 0.0, "highest_filled_and_lowest_empty_level_on_the_mesh_from_the_vacuum_eV": [-4.77, -4.34], "distance_to_its_periodic_image_ang": 7.4, "atoms_from_its_middle_ang": ["Ni -1.67 0.07 0.57", "Ni -1.00 -1.91 -0.89", "Ni 0.72 -0.42 -0.12", "Ni 1.95 2.26 0.44"], "nearest_slab_atoms_ang": ["Si 1.80 0.29 1.67", "Si -0.06 1.69 -0.40", "Si -3.09 -1.65 0.15", "Si 2.90 -1.06 -0.01", "Si -1.37 0.26 -1.68", "Si -3.83 0.42 1.30", "Si 0.80 3.61 1.94", "Si 1.45 2.95 -1.73", "Si -1.05 -2.38 1.39", "Si -0.31 -0.46 2.40", "Si 2.77 4.34 -0.34", "Si 4.11 3.00 1.21", "Si 0.11 -3.90 -0.05", "Si 0.04 -1.14 -2.94", "Si 2.53 2.20 2.84", "Si 1.40 -2.42 -1.41", "Si -2.11 1.15 2.76", "Si -1.31 2.82 1.28", "Si -4.07 -2.59 -1.71", "Si -2.60 -3.90 -2.94", "Si -1.27 -5.23 -1.46"]}}, "states_in_HSE06+D3(BJ)": {"flat": {"moment_of_the_cell_muB": 0.0, "highest_filled_and_lowest_empty_level_on_the_mesh_from_the_vacuum_eV": [-5.21, -4.47]}, "heaped": {"moment_of_the_cell_muB": 0.0, "highest_filled_and_lowest_empty_level_on_the_mesh_from_the_vacuum_eV": [-4.89, -4.43]}, "clean slab": {"band_edges_from_the_vacuum_on_a_2x2_mesh_through_Gamma_eV": [-5.52, -4.79]}, "D3's_part_of_heaped_less_flat_which_can_jump_with_coordination_eV": 0.0}, "lone_adatom": {"binding_against_the_free_atom_eV": {"r²SCAN+rVV10": 5.35, "PBEsol": 6.2, "rev-vdW-DF2": 5.32, "HSE06+D3(BJ)": 4.15}, "in_r²SCAN+rVV10": {"each_atom's_nearest_in_the_slab_ang": ["Si 2.29, Si 2.29, Si 2.30, Si 2.32, Si 2.32, Si 2.33"], "heights_over_the_clean_slab's_highest_atom_but_H_ang": [-2.19], "largest_move_of_a_slab_atom_but_H_ang": 0.97, "atoms'_Hirshfeld_moments_muB": [0.0], "moment_of_the_cell_muB": 0.0, "highest_filled_and_lowest_empty_level_on_the_mesh_from_the_vacuum_eV": [-5.28, -4.73]}}, "free_atom's_unpaired_electrons": {"r²SCAN+rVV10": 2.0, "PBEsol": 2.0, "rev-vdW-DF2": 2.0, "HSE06+D3(BJ)": 2.0, "r²SCAN+rVV10 in VASP": 2.0}, "bulk_metal_cohesive_energy_eV": {"r²SCAN+rVV10": 4.85, "PBEsol": 5.46, "rev-vdW-DF2": 4.88}, "clean_slab_in_r²SCAN+rVV10": {"band_edges_from_the_vacuum_on_a_2x2_mesh_through_Gamma_eV": [-5.36, -4.98]}, "other_runs": "Those of the lone adatom, the clean slab and the other references are in this pair's record of two atoms, and each smaller cluster's in its own.", "notes_on_the_results": {"doubts": ["Under the lone adatom, a slab atom over 4.5 Å away moved by 0.9 Å, so its energy may include a change of the surface itself.", "The lone adatom lies 2.2 Å below the slab's highest atom but H, and so in the surface or a hollow of it.", "An atom of the flat cluster of 3 lies 2.8 Å below the slab's highest atom but H, and so in the surface or a hollow of it.", "An atom of the heaped cluster of 3 lies 3.7 Å below the slab's highest atom but H, and so in the surface or a hollow of it.", "An atom of the flat cluster lies 2.9 Å below the slab's highest atom but H, and so in the surface or a hollow of it.", "Under the heaped cluster, a slab atom over 4.5 Å away moved by 0.7 Å, so its energy may include a change of the surface itself.", "An atom of the heaped cluster lies 2.1 Å below the slab's highest atom but H, and so in the surface or a hollow of it.", "The cluster that the energies use lies wholly beneath the slab's top layer, so they say nothing of how the metal binds to this surface or wets it.", "With 3 atoms a structure that is over 1 eV lower counts as reacted only because it stretches a bond by under 0.3 Å past our limit. So energies that use that size rest on that limit, and can jump between sizes or metals.", "With 2 Ni, a flat structure that was about 1.0 eV lower on the rough settings didn't keep that form as it was relaxed further. So the flat one that is left lies high, and the energies that would rest on it are left out.", "With 3 Ni, a flat structure that was about 1.2 eV lower on the rough settings didn't keep that form as it was relaxed further. So the flat one that is left lies high, and the energies that would rest on it are left out.", "With 2, 3 and 4 Ni a reacted structure lies lower in r²SCAN+rVV10, so the intact ones that the energies use are only metastable.", "The program questioned the state or energy of the lone adatom in HSE06+D3(BJ) (dispersion_reference_change), the flat cluster in HSE06+D3(BJ) (dispersion_reference_change), the heaped cluster in HSE06+D3(BJ) (dispersion_reference_change), the free atom in rev-vdW-DF2 (unconfirmed_state) and the clean slab in HSE06+D3(BJ) (dispersion_reference_change)."]}, "run_times": ["relaxations with a learned potential, and not DFT, 5 runs (76 atoms): 1 to 22 s each on one shared H100.", "search for a cluster's structures on the learned potential PET-MAD-S v1.6.0 (76 atoms): 834 s on 8 vCPUs (AMD EPYC).", "search for a cluster's structures on the learned potential PET-OMat-S v1.0.0 (76 atoms): 455 s on 8 vCPUs (Intel Xeon).", "r²SCAN+rVV10 points of a first look at a cluster, in our DFT code, 12 runs (76 atoms): 68 to 278 s each on 8 vCPUs (AMD EPYC, AMD EPYC 9755, Intel Xeon).", "r²SCAN+rVV10 points of a first look at a cluster (first steps chosen on PET-MAD-S v1.6.0, corrected to them), in our DFT code, 11 runs (76 atoms): 75 to 350 s each on 8 vCPUs (AMD EPYC, AMD EPYC 9755, Intel Xeon).", "r²SCAN+rVV10 points of a first look at a cluster (first steps chosen on PET-OMat-S v1.0.0, corrected to them), in our DFT code, 10 runs (76 atoms): 74 to 383 s each on 8 vCPUs (AMD EPYC, Intel Xeon).", "r²SCAN+rVV10 points that relax a cluster, in our DFT code, 4 runs (76 atoms): 19 to 305 s each on 8 vCPUs (AMD EPYC 9755, Intel Xeon).", "r²SCAN+rVV10 points that relax a cluster (first steps chosen on PET-MAD-S v1.6.0, corrected to them), in our DFT code, 5 runs (76 atoms): 56 to 772 s each on 8 vCPUs (AMD EPYC, Intel Xeon).", "r²SCAN+rVV10 points that relax a cluster (first steps chosen on PET-OMat-S v1.0.0, corrected to them), in our DFT code, 7 runs (76 atoms): 83 to 706 s each on 8 vCPUs (AMD EPYC, AMD EPYC 9755, Intel Xeon).", "r²SCAN+rVV10 points that relax a cluster, with the search for lower states (first steps chosen on PET-OMat-S v1.0.0, corrected to them), in our DFT code, 5 runs (76 atoms): 230 to 1,006 s each on 16 vCPUs (AMD EPYC, Intel Xeon).", "r²SCAN+rVV10 points that relax a cluster, with the search for lower states (first steps chosen on PET-MAD-S v1.6.0, corrected to them), in our DFT code, 3 runs (76 atoms): 268 to 463 s each on 16 vCPUs (AMD EPYC, AMD EPYC 9755).", "r²SCAN+rVV10 points that relax a cluster, with the search for lower states, in our DFT code, 2 runs (76 atoms): 513 to 1,933 s each on 16 vCPUs (Intel Xeon).", "search for a cluster's structures at the lone adatom's depth, on the learned potential PET-MAD-S v1.6.0, 4 runs (76 atoms): 121 to 184 s each on 16 vCPUs (AMD EPYC, Intel Xeon).", "search for a cluster's structures at the lone adatom's depth, on the learned potential PET-OMat-S v1.0.0, 4 runs (76 atoms): 74 to 125 s each on 16 vCPUs (AMD EPYC).", "r²SCAN+rVV10 points of a first look at a cluster (first steps chosen on PET-MAD-S v1.6.0, corrected to them), in our DFT code, 10 runs (76 atoms): 17 to 32 s each on one H100.", "r²SCAN+rVV10 points of a first look at a cluster (first steps chosen on PET-OMat-S v1.0.0, corrected to them), in our DFT code, 11 runs (76 atoms): 17 to 34 s each on one H100.", "r²SCAN+rVV10 points that relax a cluster (first steps chosen on PET-OMat-S v1.0.0, corrected to them), in our DFT code, 2 runs (76 atoms): 20 to 21 s each on one H100.", "r²SCAN+rVV10 points that relax a cluster (first steps chosen on PET-MAD-S v1.6.0, corrected to them), in our DFT code, 3 runs (76 atoms): 22 to 46 s each on one H100.", "r²SCAN+rVV10 points that relax a cluster, with the search for lower states (first steps chosen on PET-MAD-S v1.6.0, corrected to them), in our DFT code (76 atoms): 30 s on one H100.", "PBEsol points that relax a cluster, with the search for lower states (first steps chosen on PET-MAD-S v1.6.0, corrected to them), in our DFT code, 2 runs (76 atoms): 137 to 425 s each on 16 vCPUs (Intel Xeon).", "rev-vdW-DF2 points that relax a cluster, with the search for lower states (first steps chosen on PET-MAD-S v1.6.0, corrected to them), in our DFT code, 2 runs (76 atoms): 227 to 250 s each on 16 vCPUs (AMD EPYC, Intel Xeon).", "HSE06+D3(BJ) single point of a cluster on its slab, with the search for lower states, in our DFT code (76 atoms): 806 s on 32 vCPUs (Intel Xeon).", "r²SCAN+rVV10 single points of a cluster lifted off its slab, with the search for lower states, in our DFT code, 2 runs (4 atoms): 2,655 to 3,268 s each on 8 vCPUs (Intel Xeon).", "HSE06+D3(BJ) single point of a cluster on its slab, with the search for lower states, in our DFT code (76 atoms): 58 s on one H100.", "r²SCAN+rVV10 points that relax a cluster, with the search for lower states, in our DFT code (76 atoms): 35 s on one H100."]}